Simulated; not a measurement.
{"series": "Reactions of Rh(Me-amd)(CO)2 in the gas: oxidative addition", "what_changes": "the other molecule", "about": "These values are gathered from the members' own records, and the series may have further members that aren't given here. A pair of members is compared in the methods that have both. The methods disagree on it if two put it in opposite orders, each by more than any stated margin, and it's otherwise too close to tell if one is within that margin. Signs are counted likewise. A percentage is null where the mean size is within the margin. Agreement between methods doesn't show that they're right.", "quantities": [{"quantity": "the reaction's enthalpy at 298 K, in kJ/mol", "methods_and_checks": ["Single points in def2-TZVPD in PySCF, on ωB97X-D3(BJ) structures (or in a few cases ωB97X-V's) that the learned potential OrbMol-v2 proposed, with harmonic thermal terms. Each is one reaction of free molecules in the gas, which was listed by rule, and the pair may react faster in another way. Against measurements on small molecules, ωB97M-V missed three of our five marks. Its reaction enthalpies are off by 7 kJ/mol on average (8%) in 27 cases with no transition metal, which passed, and by 20 (24%) in 14 with one, which missed. Its 16 rates of abstraction are off threefold on average, which passed. Its 12 other rates are off twentyfold, and their changes between like cases by 106%, which missed. The worst are its only two of transition metals: Ti(NMe2)4 with NH3 is ten million times too slow, for no known reason, and Fe(CO)4 with H2, which changes spin, 20,000 times too fast. Its 20 activation energies are off by 7 kJ/mol (42%), which missed. In that order CCSD(T), which lacks that Ti case, is off by 6%, 16%, elevenfold, eightfold and 21%. Four more cases have no calculated rate. Nearly all the rates are of silanes and germanes, and none is of Mo, W, Ru, Rh or Ir, nor of an exchange between centres, a silylation, an addition to an oxo or a transfer of O."], "members": [{"member": "Rh(Me-amd)(CO)2 + CH3CH2I → Rh(Me-amd)(C2H5)I(CO)2 (Me-amd is N,N'-dimethylacetamidinate, C4H9N2)", "note": "Its own record has doubts.", "ωB97M-V": -53.0, "PW6B95-D3(BJ)": -45.8, "PBE0-D3(BJ)": -50.9, "r²SCAN-D4": -62.5}, {"member": "Rh(Me-amd)(CO)2 + CH3OH → RhH(Me-amd)(CH3O)(CO)2 (Me-amd is N,N'-dimethylacetamidinate, C4H9N2)", "note": "Its own record has doubts.", "ωB97M-V": 82.7, "PW6B95-D3(BJ)": 94.0, "PBE0-D3(BJ)": 89.9, "r²SCAN-D4": 57.6}, {"member": "Rh(Me-amd)(CO)2 + CH4 → RhH(Me-amd)(CH3)(CO)2 (Me-amd is N,N'-dimethylacetamidinate, C4H9N2)", "note": "Its own record has doubts.", "ωB97M-V": 99.9, "PW6B95-D3(BJ)": 114.5, "PBE0-D3(BJ)": 104.7, "r²SCAN-D4": 93.5}, {"member": "Rh(Me-amd)(CO)2 + Cl2 → Rh(Me-amd)Cl2(CO)2 (Me-amd is N,N'-dimethylacetamidinate, C4H9N2)", "note": "Its own record has doubts.", "ωB97M-V": -213.0, "PW6B95-D3(BJ)": -201.1, "PBE0-D3(BJ)": -203.1, "r²SCAN-D4": -221.9}, {"member": "Rh(Me-amd)(CO)2 + GeH4 → RhH(Me-amd)(GeH3)(CO)2 (Me-amd is N,N'-dimethylacetamidinate, C4H9N2)", "note": "Its own record has doubts.", "ωB97M-V": -17.3, "PW6B95-D3(BJ)": -5.9, "PBE0-D3(BJ)": -14.8, "r²SCAN-D4": -17.7}, {"member": "Rh(Me-amd)(CO)2 + H2 → RhH2(Me-amd)(CO)2 (Me-amd is N,N'-dimethylacetamidinate, C4H9N2)", "note": "Its own record has doubts.", "ωB97M-V": 27.1, "PW6B95-D3(BJ)": 45.2, "PBE0-D3(BJ)": 35.1, "r²SCAN-D4": 32.2}, {"member": "Rh(Me-amd)(CO)2 + H2O → RhH(Me-amd)(OH)(CO)2 (Me-amd is N,N'-dimethylacetamidinate, C4H9N2)", "note": "Its own record has doubts.", "ωB97M-V": 89.6, "PW6B95-D3(BJ)": 100.6, "PBE0-D3(BJ)": 97.3, "r²SCAN-D4": 66.6}, {"member": "Rh(Me-amd)(CO)2 + H2S → RhH(Me-amd)(SH)(CO)2 (Me-amd is N,N'-dimethylacetamidinate, C4H9N2)", "note": "Its own record has doubts.", "ωB97M-V": 10.4, "PW6B95-D3(BJ)": 18.7, "PBE0-D3(BJ)": 9.4, "r²SCAN-D4": -3.8}, {"member": "Rh(Me-amd)(CO)2 + HBr → RhH(Me-amd)Br(CO)2 (Me-amd is N,N'-dimethylacetamidinate, C4H9N2)", "note": "Its own record has doubts.", "ωB97M-V": -48.0, "PW6B95-D3(BJ)": -36.8, "PBE0-D3(BJ)": -42.4, "r²SCAN-D4": -54.0}, {"member": "Rh(Me-amd)(CO)2 + HCl → RhH(Me-amd)Cl(CO)2 (Me-amd is N,N'-dimethylacetamidinate, C4H9N2)", "note": "Its own record has doubts.", "ωB97M-V": -23.9, "PW6B95-D3(BJ)": -11.5, "PBE0-D3(BJ)": -16.1, "r²SCAN-D4": -32.0}, {"member": "Rh(Me-amd)(CO)2 + HF → RhH(Me-amd)F(CO)2 (Me-amd is N,N'-dimethylacetamidinate, C4H9N2)", "note": "Its own record has doubts.", "ωB97M-V": 53.0, "PW6B95-D3(BJ)": 63.5, "PBE0-D3(BJ)": 63.0, "r²SCAN-D4": 28.8}, {"member": "Rh(Me-amd)(CO)2 + HI → RhH(Me-amd)I(CO)2 (Me-amd is N,N'-dimethylacetamidinate, C4H9N2)", "note": "Its own record has doubts.", "ωB97M-V": -61.9, "PW6B95-D3(BJ)": -53.2, "PBE0-D3(BJ)": -60.6, "r²SCAN-D4": -67.1}, {"member": "Rh(Me-amd)(CO)2 + N2H4 → Rh(Me-amd)(NH2)2(CO)2 (Me-amd is N,N'-dimethylacetamidinate, C4H9N2)", "note": "Its own record has doubts.", "ωB97M-V": 14.2, "PW6B95-D3(BJ)": 23.2, "PBE0-D3(BJ)": 22.1, "r²SCAN-D4": -17.3}, {"member": "Rh(Me-amd)(CO)2 + NH3 → RhH(Me-amd)(NH2)(CO)2 (Me-amd is N,N'-dimethylacetamidinate, C4H9N2)", "note": "Its own record has doubts.", "ωB97M-V": 106.8, "PW6B95-D3(BJ)": 118.3, "PBE0-D3(BJ)": 111.1, "r²SCAN-D4": 87.8}, {"member": "Rh(Me-amd)(CO)2 + PH3 → RhH(Me-amd)(PH2)(CO)2 (Me-amd is N,N'-dimethylacetamidinate, C4H9N2)", "note": "Its own record has doubts.", "ωB97M-V": 10.2, "PW6B95-D3(BJ)": 19.4, "PBE0-D3(BJ)": 7.9, "r²SCAN-D4": 0.5}, {"member": "Rh(Me-amd)(CO)2 + Si2H6 → Rh(Me-amd)(SiH3)2(CO)2 (Me-amd is N,N'-dimethylacetamidinate, C4H9N2)", "note": "Its own record has doubts.", "ωB97M-V": -68.0, "PW6B95-D3(BJ)": -53.8, "PBE0-D3(BJ)": -57.4, "r²SCAN-D4": -58.8}, {"member": "Rh(Me-amd)(CO)2 + SiH2Cl2 → Rh(Me-amd)(SiH2Cl)Cl(CO)2 (Me-amd is N,N'-dimethylacetamidinate, C4H9N2)", "note": "Its own record has doubts.", "ωB97M-V": -3.4, "PW6B95-D3(BJ)": 5.5, "PBE0-D3(BJ)": 0.0, "r²SCAN-D4": -4.9}, {"member": "Rh(Me-amd)(CO)2 + SiH2Cl2 → RhH(Me-amd)(SiHCl2)(CO)2 (Me-amd is N,N'-dimethylacetamidinate, C4H9N2)", "note": "Its own record has doubts.", "ωB97M-V": -43.9, "PW6B95-D3(BJ)": -28.7, "PBE0-D3(BJ)": -36.4, "r²SCAN-D4": -36.1}, {"member": "Rh(Me-amd)(CO)2 + SiH4 → RhH(Me-amd)(SiH3)(CO)2 (Me-amd is N,N'-dimethylacetamidinate, C4H9N2)", "note": "Its own record has doubts.", "ωB97M-V": -14.3, "PW6B95-D3(BJ)": -0.3, "PBE0-D3(BJ)": -9.8, "r²SCAN-D4": -12.3}], "agreement": {"margin": 4.0, "all methods": {"on_each_member's_sign": {"agree": 14, "disagree": 2, "too_close_to_tell": 3}, "on_each_pair's_order": {"agree": 158, "disagree": 6, "too_close_to_tell": 7}}, "PW6B95-D3(BJ) against ωB97M-V": {"on_each_member's_sign": {"agree": 17, "disagree": 0, "too_close_to_tell": 2}, "on_each_pair's_order": {"agree": 165, "disagree": 0, "too_close_to_tell": 6}, "mean_difference": 11.5, "mean_absolute_difference_as_percent_of_the_mean_size": 21.0, "mean_absolute_difference_in_changes_between_members_as_percent_of_their_mean_size": 3.8}, "PBE0-D3(BJ) against ωB97M-V": {"on_each_member's_sign": {"agree": 18, "disagree": 0, "too_close_to_tell": 1}, "on_each_pair's_order": {"agree": 165, "disagree": 0, "too_close_to_tell": 6}, "mean_difference": 5.36, "mean_absolute_difference_as_percent_of_the_mean_size": 10.4, "mean_absolute_difference_in_changes_between_members_as_percent_of_their_mean_size": 5.1}, "r²SCAN-D4 against ωB97M-V": {"on_each_member's_sign": {"agree": 15, "disagree": 1, "too_close_to_tell": 3}, "on_each_pair's_order": {"agree": 159, "disagree": 4, "too_close_to_tell": 8}, "mean_difference": -8.87, "mean_absolute_difference_as_percent_of_the_mean_size": 20.8, "mean_absolute_difference_in_changes_between_members_as_percent_of_their_mean_size": 16.3}}}, {"quantity": "the enthalpy of the fastest path's highest saddle over the free reactants at 298 K, in kJ/mol", "methods_and_checks": ["Single points in def2-TZVPD in PySCF, on ωB97X-D3(BJ) structures (or in a few cases ωB97X-V's) that the learned potential OrbMol-v2 proposed, with harmonic thermal terms. Each is one reaction of free molecules in the gas, which was listed by rule, and the pair may react faster in another way. Against measurements on small molecules, ωB97M-V missed three of our five marks. Its reaction enthalpies are off by 7 kJ/mol on average (8%) in 27 cases with no transition metal, which passed, and by 20 (24%) in 14 with one, which missed. Its 16 rates of abstraction are off threefold on average, which passed. Its 12 other rates are off twentyfold, and their changes between like cases by 106%, which missed. The worst are its only two of transition metals: Ti(NMe2)4 with NH3 is ten million times too slow, for no known reason, and Fe(CO)4 with H2, which changes spin, 20,000 times too fast. Its 20 activation energies are off by 7 kJ/mol (42%), which missed. In that order CCSD(T), which lacks that Ti case, is off by 6%, 16%, elevenfold, eightfold and 21%. Four more cases have no calculated rate. Nearly all the rates are of silanes and germanes, and none is of Mo, W, Ru, Rh or Ir, nor of an exchange between centres, a silylation, an addition to an oxo or a transfer of O."], "members": [{"member": "Rh(Me-amd)(CO)2 + CH3CH2I → Rh(Me-amd)(C2H5)I(CO)2 (Me-amd is N,N'-dimethylacetamidinate, C4H9N2)", "note": "Its own record has doubts.", "ωB97M-V": 161.7, "PW6B95-D3(BJ)": 148.2, "PBE0-D3(BJ)": 149.0, "r²SCAN-D4": 132.6}, {"member": "Rh(Me-amd)(CO)2 + CH3OH → RhH(Me-amd)(CH3O)(CO)2 (Me-amd is N,N'-dimethylacetamidinate, C4H9N2)", "note": "Its own record has doubts.", "ωB97M-V": 174.6, "PW6B95-D3(BJ)": 179.7, "PBE0-D3(BJ)": 171.5, "r²SCAN-D4": 137.9}, {"member": "Rh(Me-amd)(CO)2 + CH4 → RhH(Me-amd)(CH3)(CO)2 (Me-amd is N,N'-dimethylacetamidinate, C4H9N2)", "note": "Its own record has doubts.", "ωB97M-V": 160.2, "PW6B95-D3(BJ)": 171.2, "PBE0-D3(BJ)": 158.7, "r²SCAN-D4": 148.3}, {"member": "Rh(Me-amd)(CO)2 + Cl2 → Rh(Me-amd)Cl2(CO)2 (Me-amd is N,N'-dimethylacetamidinate, C4H9N2)", "note": "Its own record has doubts.", "ωB97M-V": 23.2, "PW6B95-D3(BJ)": 21.5, "PBE0-D3(BJ)": 23.6, "r²SCAN-D4": 1.8}, {"member": "Rh(Me-amd)(CO)2 + GeH4 → RhH(Me-amd)(GeH3)(CO)2 (Me-amd is N,N'-dimethylacetamidinate, C4H9N2)", "note": "Its own record has doubts.", "ωB97M-V": 39.3, "PW6B95-D3(BJ)": 44.4, "PBE0-D3(BJ)": 35.8, "r²SCAN-D4": 33.4}, {"member": "Rh(Me-amd)(CO)2 + H2 → RhH2(Me-amd)(CO)2 (Me-amd is N,N'-dimethylacetamidinate, C4H9N2)", "note": "Its own record has doubts.", "ωB97M-V": 73.7, "PW6B95-D3(BJ)": 87.1, "PBE0-D3(BJ)": 74.6, "r²SCAN-D4": 70.3}, {"member": "Rh(Me-amd)(CO)2 + H2O → RhH(Me-amd)(OH)(CO)2 (Me-amd is N,N'-dimethylacetamidinate, C4H9N2)", "note": "Its own record has doubts.", "ωB97M-V": 176.7, "PW6B95-D3(BJ)": 181.0, "PBE0-D3(BJ)": 173.8, "r²SCAN-D4": 144.7}, {"member": "Rh(Me-amd)(CO)2 + H2S → RhH(Me-amd)(SH)(CO)2 (Me-amd is N,N'-dimethylacetamidinate, C4H9N2)", "note": "Its own record has doubts.", "ωB97M-V": 72.2, "PW6B95-D3(BJ)": 72.4, "PBE0-D3(BJ)": 60.0, "r²SCAN-D4": 45.5}, {"member": "Rh(Me-amd)(CO)2 + HBr → RhH(Me-amd)Br(CO)2 (Me-amd is N,N'-dimethylacetamidinate, C4H9N2)", "note": "Its own record has doubts.", "ωB97M-V": 37.5, "PW6B95-D3(BJ)": 37.5, "PBE0-D3(BJ)": 27.1, "r²SCAN-D4": 10.0}, {"member": "Rh(Me-amd)(CO)2 + HCl → RhH(Me-amd)Cl(CO)2 (Me-amd is N,N'-dimethylacetamidinate, C4H9N2)", "note": "Its own record has doubts.", "ωB97M-V": 67.6, "PW6B95-D3(BJ)": 69.7, "PBE0-D3(BJ)": 59.9, "r²SCAN-D4": 38.8}, {"member": "Rh(Me-amd)(CO)2 + HF → RhH(Me-amd)F(CO)2 (Me-amd is N,N'-dimethylacetamidinate, C4H9N2)", "note": "Its own record has doubts.", "ωB97M-V": 160.6, "PW6B95-D3(BJ)": 165.9, "PBE0-D3(BJ)": 161.2, "r²SCAN-D4": 123.8}, {"member": "Rh(Me-amd)(CO)2 + HI → RhH(Me-amd)I(CO)2 (Me-amd is N,N'-dimethylacetamidinate, C4H9N2)", "note": "Its own record has doubts.", "ωB97M-V": 13.9, "PW6B95-D3(BJ)": 10.2, "PBE0-D3(BJ)": -0.5, "r²SCAN-D4": -12.7}, {"member": "Rh(Me-amd)(CO)2 + N2H4 → Rh(Me-amd)(NH2)2(CO)2 (Me-amd is N,N'-dimethylacetamidinate, C4H9N2)", "note": "Its own record has doubts.", "ωB97M-V": 209.5, "PW6B95-D3(BJ)": 200.3, "PBE0-D3(BJ)": 197.3, "r²SCAN-D4": 155.5}, {"member": "Rh(Me-amd)(CO)2 + NH3 → RhH(Me-amd)(NH2)(CO)2 (Me-amd is N,N'-dimethylacetamidinate, C4H9N2)", "note": "Its own record has doubts.", "ωB97M-V": 176.2, "PW6B95-D3(BJ)": 182.0, "PBE0-D3(BJ)": 171.5, "r²SCAN-D4": 150.7}, {"member": "Rh(Me-amd)(CO)2 + PH3 → RhH(Me-amd)(PH2)(CO)2 (Me-amd is N,N'-dimethylacetamidinate, C4H9N2)", "note": "Its own record has doubts.", "ωB97M-V": 64.1, "PW6B95-D3(BJ)": 65.8, "PBE0-D3(BJ)": 54.4, "r²SCAN-D4": 47.3}, {"member": "Rh(Me-amd)(CO)2 + Si2H6 → Rh(Me-amd)(SiH3)2(CO)2 (Me-amd is N,N'-dimethylacetamidinate, C4H9N2)", "note": "Its own record has doubts.", "ωB97M-V": 40.4, "PW6B95-D3(BJ)": 38.4, "PBE0-D3(BJ)": 36.0, "r²SCAN-D4": 36.8}, {"member": "Rh(Me-amd)(CO)2 + SiH2Cl2 → Rh(Me-amd)(SiH2Cl)Cl(CO)2 (Me-amd is N,N'-dimethylacetamidinate, C4H9N2)", "note": "Its own record has doubts.", "ωB97M-V": 75.8, "PW6B95-D3(BJ)": 73.1, "PBE0-D3(BJ)": 71.2, "r²SCAN-D4": 63.2}, {"member": "Rh(Me-amd)(CO)2 + SiH2Cl2 → RhH(Me-amd)(SiHCl2)(CO)2 (Me-amd is N,N'-dimethylacetamidinate, C4H9N2)", "note": "Its own record has doubts.", "ωB97M-V": 30.1, "PW6B95-D3(BJ)": 33.9, "PBE0-D3(BJ)": 26.7, "r²SCAN-D4": 27.9}, {"member": "Rh(Me-amd)(CO)2 + SiH4 → RhH(Me-amd)(SiH3)(CO)2 (Me-amd is N,N'-dimethylacetamidinate, C4H9N2)", "note": "Its own record has doubts.", "ωB97M-V": 43.2, "PW6B95-D3(BJ)": 47.9, "PBE0-D3(BJ)": 38.5, "r²SCAN-D4": 37.4}], "agreement": {"margin": 4.0, "all methods": {"on_each_member's_sign": {"agree": 17, "disagree": 1, "too_close_to_tell": 1}, "on_each_pair's_order": {"agree": 145, "disagree": 4, "too_close_to_tell": 22}}, "PW6B95-D3(BJ) against ωB97M-V": {"on_each_member's_sign": {"agree": 19, "disagree": 0}, "on_each_pair's_order": {"agree": 153, "disagree": 0, "too_close_to_tell": 18}, "mean_difference": 1.56, "mean_absolute_difference_as_percent_of_the_mean_size": 5.3, "mean_absolute_difference_in_changes_between_members_as_percent_of_their_mean_size": 9.6}, "PBE0-D3(BJ) against ωB97M-V": {"on_each_member's_sign": {"agree": 18, "disagree": 0, "too_close_to_tell": 1}, "on_each_pair's_order": {"agree": 152, "disagree": 0, "too_close_to_tell": 19}, "mean_difference": -5.8, "mean_absolute_difference_as_percent_of_the_mean_size": 6.3, "mean_absolute_difference_in_changes_between_members_as_percent_of_their_mean_size": 7.5}, "r²SCAN-D4 against ωB97M-V": {"on_each_member's_sign": {"agree": 17, "disagree": 1, "too_close_to_tell": 1}, "on_each_pair's_order": {"agree": 149, "disagree": 2, "too_close_to_tell": 20}, "mean_difference": -21.4, "mean_absolute_difference_as_percent_of_the_mean_size": 22.6, "mean_absolute_difference_in_changes_between_members_as_percent_of_their_mean_size": 21.8}}}]}